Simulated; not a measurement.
{"fragment": "SiHI2", "formula": "SiHI2", "covered_by": "F*, about 15.2 a nm²", "face": "MnP-type RhSi(011)", "about": "Part of a network of reactions for the thermal atomic layer deposition of RhSi on itself. The slab was cut from the crystal at rev-vdW-DF2's lattice (a = 5.570, b = 3.107, c = 6.393 Å), and is 7.0 Å thick, with its lowest 50% of atoms held and Si outermost. In rev-vdW-DF2 it had the lowest surface energy of 38 endings of 9 low-index faces that aren't polar, each in its smallest cell, at chemical potentials midway between those of the film's equilibria with its two neighbouring solids. In rev-vdW-DF2's tests of this slab with Cl, CO and an adatom, a finer k-mesh than the energies' moved an energy of adsorption by up to 0.02 eV (1.2%), and more held layers by 0.05 eV (3.8%), where the percentages are of those energies' mean size. The film is taken to be this form of the crystal, though it may grow in another, or be amorphous.", "method": "Plane-wave PAW DFT. rev-vdW-DF2 made the structures and vibrations, from starts that learned potentials proposed, and r²SCAN+rVV10, optB88-vdW and RPBE are single points on those structures. optB88-vdW is close kin to rev-vdW-DF2, so their agreement shows little. RPBE has no dispersion, so it binds large fragments too weakly, to the slab and to each other. A star marks what is adsorbed. Energies are electronic, with no zero-point energy unless they say so. PET-MAD ran with D3 dispersion.", "no_result": "In DFT no start left it on the surface with the layer and the slab whole, and with no bond to a spectator that would count here as another species. That doesn't show that it can't bind.", "run_times": ["a search for a fragment's layers with the learned potential PET-MAD (128 atoms): 7,575 s on 16 vCPUs (AMD EPYC).", "anneals by molecular dynamics, and relaxations with a learned potential, and not DFT (120 atoms): 134 s on one shared H100.", "relaxations with a learned potential, and not DFT, 2 runs (120 to 124 atoms): 1 to 4 s each on one shared H100.", "rev-vdW-DF2 relaxation of a slab, 9 runs (120 to 124 atoms): 141 to 825 s each on 16 vCPUs (AMD EPYC, Intel Xeon).", "rev-vdW-DF2 single point on a slab, with a search for lower electronic states, 2 runs (120 atoms): 62 to 404 s each on 16 vCPUs (AMD EPYC, Intel Xeon).", "a search for a fragment's poses with the learned potential PET-MAD (100 atoms): 357 s on 16 vCPUs (AMD EPYC).", "a search for a fragment's poses among spectators with the learned potential PET-MAD (124 atoms): 1,826 s on 16 vCPUs (AMD EPYC).", "r²SCAN+rVV10 single point on a slab, with a search for lower electronic states (120 atoms): 215 s on 16 vCPUs (AMD EPYC).", "optB88-vdW single point on a slab, with a search for lower electronic states (120 atoms): 60 s on 16 vCPUs (AMD EPYC).", "RPBE single point on a slab, with a search for lower electronic states (120 atoms): 44 s on 16 vCPUs (AMD EPYC)."]}